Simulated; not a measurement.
{"subject": "Diffusion of H as an interstitial along the coincidence interface of Al3Sc(111) with Ti-terminated TiN(111)", "series": ["Interstitials diffusing along the coincidence interface of Al3Sc(111) with Ti-terminated TiN(111), in which the moving element changes", "Diffusion of H as an interstitial along interfaces of Al3Sc (L12), in which the liner or cap changes"], "method": "Plane-wave PAW r²SCAN, at a cutoff of 510 eV, with no spin–orbit coupling, zero-point energy, tunnelling or entropy. The periodic cell has 156 sites and one defect, 10.0 Å from its images. Its size is fixed, as are the atoms at its second interface, 14.3 Å away through the Al3Sc and 9.7 Å on the other side. The perfect crystal's cell has 108 sites, and meshes that are about as dense. A learned potential proposed the defect's forms and the hops between them, some of several atoms at once, from 4.5 Å into the Al3Sc, where heights are negative, to 1.0 Å beyond the interface. The guest wasn't tried on the sites of the TiN or inside that, where it may lie lower. An optimiser of ours then relaxed on r²SCAN's forces the forms that might be lowest, and the forms and saddles of the lowest routes, aiming at 0.03 eV/Å, on 4 k-points and with a Gaussian smearing of 0.25 eV. Those runs had no spin. Hops in which atoms pass from site to site in a ring round the cell, or that take an antisite about half its width from the rest of the defect, were left out. Each relaxed hop was traced from end to end, in steps that move no atom by more than about 0.7 Å, so a short one may have no points but its ends and its top. No frequencies were calculated. Each energy is a single point on 28 k-points, with a search for lower electronic states, extrapolated from a smearing of 0.15 eV. There the program solves a few k-points and interpolates to the rest, and the search's trials take a coarser mesh. The other methods are such single points on r²SCAN's deciding structures, on 28 k-points, scaled to their own volume of Al3Sc: PBEsol (480 eV, lengths × 0.9961) and RPBE (480 eV, lengths × 1.0128). Lengths, charges and moments are r²SCAN's. A route is a chain of hops that carries H on without end, at least partly along the named direction, and its migration barrier is its highest point over that defect's lowest form. Each migration barrier counts from the lowest state in its own cell, so where the interface binds the mover it can have a higher one than the crystal and still carry more.", "known_errors": "In random cases without a gap, a second search, twice as hard and on another potential, changed the easiest direction's value by 0.03 eV on average (2% of the mean value), and by over 0.1 eV in 4 of 32, and the other direction's by 0.02 eV on average (1% of the mean value), and by over 0.1 eV in 3 of 32. In tests, mostly of metals' grain boundaries, a new search in a cell of about twice the area changed the easiest direction's value by 0.15 eV on average (8% of the mean value), and by over 0.1 eV in 7 of 12, and the other direction's by 0.13 eV on average (6% of the mean value), and by over 0.1 eV in 3 of 11. One ordered boundary or interface at 0 K isn't a real one, which is more disordered and has many routes.", "lab_check": "This sort missed its lab check, of activation energies along wires' interfaces. Differences between liners or caps were off by 0.39 eV, or 128% of their measured size. Real liners and caps are often amorphous, and ours are crystals.", "clean_interface": {"method": "r²SCAN", "surface_cells_of_wire_and_partner": [1, 4], "angle_between_their_shortest_lattice_vectors_deg": 0.0, "wire_strain_percent": 0, "partner_principal_strains_percent": [-3.4, -3.4], "wire_thickness_A": 14.3, "partner_thickness_A": 9.7, "wire_atoms_in_a_full_layer": 12, "wire_atoms_added_at_the_interface": 0, "wires_outer_layers": [{"atoms": 12, "spacing_from_the_partners_first_layer_A": 2.33}], "pairs_across_the_interface": {"Al-N": {"shortest_A": 3.82}, "Al-Ti": {"shortest_A": 2.82, "within_3.37_A": {"pairs_per_nm2": 31.1, "mean_A": 2.82}}, "Sc-N": {"shortest_A": 4.02}, "Sc-Ti": {"shortest_A": 3.0, "within_3.96_A": {"pairs_per_nm2": 10.4, "mean_A": 3.0}}}, "work_of_separation_J_m2": 3.97, "work_of_parting_one_layer_within_the_wire_J_m2": 2.72, "found_by": "learned potentials' searches over translations and the number of the wire's formula units, with the lowest forms relaxed in r²SCAN. The orientation and termination were chosen, and the interface was kept sharp."}, "in_the_perfect_crystal": [{"defect": "H as an interstitial", "searched": {"PET-MAD": {"starts": 29, "forms": 3, "paths": 35}, "r²SCAN": {"forms": 2, "paths": 2, "further_tops_looked_at": 2}}, "forms": [{"form": "A", "H": {"neighbours_A": {"Al": [1.8, 1.81], "Sc": [2.07, 2.08]}, "next_atom_beyond_those_A": 2.59, "Voronoi_volume_A3": 9.4, "Bader_charge_e": -1.1}, "over_the_lowest_form_eV": {"r²SCAN": 0.0}}, {"form": "B", "H": {"neighbours_A": {"Al": [1.83, 1.84, 1.84], "Sc": [1.92]}, "next_atom_beyond_those_A": 3.21, "Voronoi_volume_A3": 10.1, "Bader_charge_e": -1.16}, "over_the_lowest_form_eV": {"r²SCAN": 0.0}}], "main_hops": [{"hop": 1, "between_forms": ["A", "A"], "atoms_that_move_A": [["H", 0.9]], "H_at_the_top": {"neighbours_A": {"Al": [1.84, 2.13, 2.14, 2.41], "Sc": [2.03, 2.04]}, "next_atom_beyond_those_A": 3.38, "Voronoi_volume_A3": 9.1, "Bader_charge_e": -1.15}, "top_over_its_two_ends_eV": {"r²SCAN": [0.03, 0.03]}, "top_over_the_lowest_form_eV": {"r²SCAN": 0.03}}, {"hop": 2, "between_forms": ["B", "A"], "atoms_that_move_A": [["H", 1.32]], "H_at_the_top": {"neighbours_A": {"Al": [1.73, 1.73], "Sc": [1.94]}, "next_atom_beyond_those_A": 2.43, "Voronoi_volume_A3": 10.1, "Bader_charge_e": -1.05}, "top_over_its_two_ends_eV": {"r²SCAN": [0.15, 0.16]}, "top_over_the_lowest_form_eV": {"r²SCAN": 0.16}}], "lowest_route_in_any_direction": {"hops_in_a_repeat": 5, "repeat_A": 4.09, "highest_hop": 2, "migration_barrier_eV": {"r²SCAN": 0.16, "PBEsol": 0.2, "RPBE": 0.14}}}], "at_the_interface": [{"defect": "H as an interstitial", "searched": {"PET-MAD": {"starts": 71, "forms": 17, "paths": 71}, "r²SCAN": {"forms": 3, "paths": 2}}, "forms": [{"form": "A", "H": {"height_A": 0.44, "neighbours_A": {"Ti": [1.85, 1.85, 1.85], "Sc": [1.86]}, "next_atom_beyond_those_A": 2.54, "Voronoi_volume_A3": 9.6}, "over_the_lowest_form_eV": {"r²SCAN": 0.0}}, {"form": "B", "H": {"height_A": 0.04, "neighbours_A": {"Ti": [1.9, 1.9, 2.24], "Sc": [1.96], "Al": [2.26, 2.26], "N": [2.36]}, "next_atom_beyond_those_A": 3.25, "Voronoi_volume_A3": 8.8}, "over_the_lowest_form_eV": {"r²SCAN": 0.63}}, {"form": "C", "H": {"height_A": 0.45, "neighbours_A": {"Al": [1.74], "Ti": [1.82, 1.82, 1.83]}, "next_atom_beyond_those_A": 2.52, "Voronoi_volume_A3": 9.0}, "over_the_lowest_form_eV": {"r²SCAN": 0.74}}], "main_hops": [{"hop": 1, "between_forms": ["A", "B"], "atoms_that_move_A": [["H", 1.42]], "H_at_the_top": {"height_A": 0.1, "neighbours_A": {"Ti": [1.82, 1.82], "Sc": [1.85]}, "next_atom_beyond_those_A": 2.35, "Voronoi_volume_A3": 9.1}, "top_over_its_two_ends_eV": {"r²SCAN": [0.64, 0.01]}, "top_over_the_lowest_form_eV": {"r²SCAN": 0.64}}, {"hop": 2, "between_forms": ["B", "C"], "atoms_that_move_A": [["H", 1.89]], "H_at_the_top": {"height_A": 0.13, "neighbours_A": {"Al": [1.68], "Ti": [1.77, 1.81]}, "next_atom_beyond_those_A": 2.44, "Voronoi_volume_A3": 9.4}, "top_over_its_two_ends_eV": {"r²SCAN": [0.59, 0.48]}, "top_over_the_lowest_form_eV": {"r²SCAN": 1.22}}], "lowest_route_along_[10-1]": {"hops_in_a_repeat": 4, "repeat_A": {"[10-1]": 2.89, "[-12-1]": 5.0}, "highest_hop": 2, "migration_barrier_eV": {"r²SCAN": 1.22, "PBEsol": 1.14, "RPBE": 1.11}}, "lowest_route_along_[-12-1]": {"hops_in_a_repeat": 4, "repeat_A": {"[10-1]": 2.89, "[-12-1]": 5.0}, "highest_hop": 2, "migration_barrier_eV": {"r²SCAN": 1.22, "PBEsol": 1.14, "RPBE": 1.11}}}], "result": {"in the perfect crystal": {"migration_barrier_eV": {"r²SCAN": 0.16, "PBEsol": 0.2, "RPBE": 0.14}}, "along [10-1]": {"migration_barrier_eV": {"r²SCAN": 1.22, "PBEsol": 1.14, "RPBE": 1.11}}, "along [-12-1]": {"migration_barrier_eV": {"r²SCAN": 1.22, "PBEsol": 1.14, "RPBE": 1.11}}, "segregation_energy_eV_negative_if_bound": {"r²SCAN": -1.42, "PBEsol": -1.31, "RPBE": -1.29}, "easiest_top_over_the_lowest_state_in_the_perfect_crystal_eV": {"r²SCAN": -0.2, "PBEsol": -0.17, "RPBE": -0.18}, "easiest_direction_less_the_perfect_crystal_eV": {"r²SCAN": 1.06, "PBEsol": 0.94, "RPBE": 0.97}, "agreement": "The methods agree on the sign. In r²SCAN, PBEsol and RPBE the migration barrier is higher along the interface. They span 0.12 eV, or 11% of the largest.", "with_the_segregation_energy_counted": {"about": "That difference plus the segregation energy is the change in the activation energy of the flux that this defect carries, while it's dilute and in equilibrium with the perfect crystal. A strongly bound one soon fills its sites, and then gains less. Another defect may carry more.", "easiest_direction_less_the_perfect_crystal_eV": {"r²SCAN": -0.36, "PBEsol": -0.37, "RPBE": -0.32}, "agreement": "The methods agree on the sign. In r²SCAN, PBEsol and RPBE that flux has a lower activation energy along the interface. They span 0.05 eV, or 14% of the largest."}, "log10_rates": {"about": "The common logarithm of (kT/h) exp(−E/kT), per second, with that migration barrier as E. The prefactor is assumed, and entropies and correlation are left out, so it may be off by a few powers of ten. It's for a defect that is already there.", "at_100_C": {"easiest direction": {"r²SCAN": -3.6, "PBEsol": -2.5, "RPBE": -2.1, "spread": 1.5}, "perfect crystal": {"r²SCAN": 10.7, "PBEsol": 10.2, "RPBE": 11.0, "spread": 0.8}}, "at_400_C": {"easiest direction": {"r²SCAN": 4.0, "PBEsol": 4.6, "RPBE": 4.8, "spread": 0.8}, "perfect crystal": {"r²SCAN": 11.9, "PBEsol": 11.6, "RPBE": 12.1, "spread": 0.5}}}}, "structures": {"of": "H as an interstitial, at the interface, relaxed in r²SCAN", "cell_A": [[8.6688, 5.0049, 0.0], [-8.6688, 5.0049, 0.0], [0.0, 0.0, 23.9776]], "interface_at_z_A": 11.99, "symbols": "Sc Al Al Al N N N N Ti Ti Ti Ti Sc Al Al Al N N N N Ti Ti Ti Ti Sc Al Al Al N N N N Ti Ti Ti Ti Sc Al Al Al Sc Al Al Al Sc Al Al Al Sc Al Al Al Sc Al Al Al Ti Ti Ti Ti N N N N Ti Ti Ti Ti N N N N Ti Ti Ti Ti Sc Al Al Al Sc Al Al Al Sc Al Al Al Sc Al Al Al Sc Al Al Al Ti Ti Ti Ti N N N N Ti Ti Ti Ti N N N N Ti Ti Ti Ti Sc Al Al Al Sc Al Al Al Sc Al Al Al Sc Al Al Al Sc Al Al Al Ti Ti Ti Ti N N N N Ti Ti Ti Ti N N N N Ti Ti Ti Ti H", "lowest_form_A": [[1.44, 4.17, 23.0], [0.05, 1.64, 22.81], [-1.45, 4.23, 22.81], [2.84, 1.64, 22.81], [1.44, 0.84, 19.34], [2.9, 3.34, 19.35], [4.33, 0.85, 19.35], [-0.01, 3.34, 19.35], [0.01, 0.01, 20.51], [1.44, 2.5, 20.51], [2.88, 0.01, 20.51], [-1.45, 2.51, 20.58], [-1.45, 9.18, 23.0], [-2.84, 6.65, 22.81], [-4.34, 9.23, 22.81], [-0.05, 6.65, 22.81], [-1.45, 5.84, 19.34], [0.01, 8.34, 19.35], [1.44, 5.85, 19.35], [-2.9, 8.34, 19.35], [-2.88, 5.01, 20.51], [-1.45, 7.5, 20.51], [-0.01, 5.01, 20.51], [-4.34, 7.51, 20.58], [4.33, 9.18, 23.0], [2.94, 6.65, 22.81], [1.44, 9.23, 22.81], [5.73, 6.65, 22.81], [4.33, 5.84, 19.34], [5.79, 8.34, 19.35], [7.22, 5.85, 19.35], [2.88, 8.34, 19.35], [2.9, 5.01, 20.51], [4.33, 7.5, 20.51], [5.77, 5.01, 20.51], [1.44, 7.51, 20.58], [-1.44, 2.5, 1.28], [2.87, 0.01, 1.29], [1.44, 2.48, 1.29], [0.02, 0.02, 1.29], [1.44, 0.84, 3.64], [2.89, 3.34, 3.66], [4.33, 0.84, 3.66], [-0.01, 3.34, 3.66], [1.44, 4.18, 6.04], [-0.01, 1.68, 6.02], [-1.44, 4.17, 6.02], [2.9, 1.68, 6.01], [-1.44, 2.51, 8.41], [0.02, 5.0, 8.39], [1.44, 2.55, 8.36], [2.87, 5.0, 8.39], [1.44, 0.84, 10.57], [2.84, 3.37, 10.86], [4.33, 0.78, 10.86], [0.05, 3.37, 10.87], [2.91, -0.01, 13.17], [-1.45, 2.51, 13.11], [5.77, 0.0, 13.17], [1.44, 2.53, 13.17], [1.44, 4.19, 14.34], [-0.01, 1.68, 14.33], [-1.45, 4.17, 14.33], [2.9, 1.68, 14.33], [0.0, 3.34, 15.56], [4.33, 0.84, 15.56], [2.89, 3.34, 15.56], [1.44, 0.84, 15.57], [1.44, 2.51, 16.84], [-0.0, 0.0, 16.84], [-1.45, 2.51, 16.84], [2.89, 0.0, 16.84], [0.0, 1.67, 18.12], [1.44, 4.18, 18.12], [2.89, 1.67, 18.12], [-1.45, 4.18, 18.12], [-4.33, 7.51, 1.28], [-0.02, 5.02, 1.3], [-1.44, 7.49, 1.29], [-2.87, 5.02, 1.29], [-1.44, 5.84, 3.64], [0.0, 8.34, 3.66], [1.44, 5.85, 3.66], [-2.9, 8.34, 3.66], [-1.45, 9.18, 6.04], [-2.9, 6.68, 6.02], [-4.34, 9.18, 6.02], [0.0, 6.68, 6.02], [-4.34, 7.51, 8.41], [-2.88, 10.0, 8.39], [-1.45, 7.54, 8.39], [-0.03, 10.0, 8.36], [-1.45, 5.85, 10.67], [-0.05, 8.38, 10.86], [1.44, 5.79, 10.87], [-2.84, 8.38, 10.87], [0.01, 5.0, 13.17], [-4.33, 7.52, 13.11], [2.88, 5.0, 13.17], [-1.44, 7.52, 13.17], [-1.46, 9.17, 14.34], [-2.9, 6.68, 14.33], [-4.34, 9.17, 14.33], [0.0, 6.68, 14.33], [-2.89, 8.35, 15.56], [1.44, 5.84, 15.56], [-0.0, 8.35, 15.56], [-1.44, 5.84, 15.56], [-1.45, 7.51, 16.84], [-2.89, 5.01, 16.84], [-4.34, 7.51, 16.84], [-0.0, 5.01, 16.84], [-2.89, 6.68, 18.12], [-1.45, 9.18, 18.12], [-0.0, 6.68, 18.12], [-4.34, 9.18, 18.12], [1.45, 7.51, 1.28], [5.76, 5.02, 1.3], [4.33, 7.49, 1.29], [2.91, 5.02, 1.29], [4.33, 5.84, 3.64], [5.78, 8.34, 3.66], [7.22, 5.85, 3.66], [2.88, 8.34, 3.66], [4.34, 9.18, 6.04], [2.88, 6.68, 6.02], [1.44, 9.17, 6.02], [5.78, 6.68, 6.02], [1.44, 7.52, 8.41], [2.92, 10.0, 8.36], [4.34, 7.54, 8.39], [5.76, 10.0, 8.39], [4.33, 5.85, 10.67], [5.73, 8.38, 10.87], [7.22, 5.79, 10.87], [2.94, 8.38, 10.87], [5.79, 5.01, 13.17], [1.44, 7.5, 13.11], [8.65, 5.0, 13.17], [4.33, 7.52, 13.17], [4.34, 9.17, 14.34], [2.88, 6.68, 14.33], [1.44, 9.17, 14.33], [5.78, 6.68, 14.33], [2.89, 8.35, 15.56], [7.22, 5.84, 15.56], [5.78, 8.35, 15.56], [4.33, 5.84, 15.56], [4.33, 7.51, 16.84], [2.89, 5.01, 16.84], [1.44, 7.51, 16.84], [5.78, 5.01, 16.84], [2.89, 6.68, 18.12], [4.33, 9.18, 18.12], [5.78, 6.68, 18.12], [1.44, 9.18, 18.12], [1.44, 0.84, 12.43]], "top_of_the_easiest_route_A": [[1.44, 4.17, 23.0], [0.05, 1.64, 22.81], [-1.45, 4.23, 22.81], [2.84, 1.64, 22.81], [1.44, 0.84, 19.34], [2.9, 3.34, 19.35], [4.33, 0.85, 19.35], [-0.01, 3.34, 19.35], [0.01, 0.01, 20.51], [1.44, 2.5, 20.51], [2.88, 0.01, 20.51], [-1.45, 2.51, 20.58], [-1.45, 9.18, 23.0], [-2.84, 6.65, 22.81], [-4.34, 9.23, 22.81], [-0.05, 6.65, 22.81], [-1.45, 5.84, 19.34], [0.01, 8.34, 19.35], [1.44, 5.85, 19.35], [-2.9, 8.34, 19.35], [-2.88, 5.01, 20.51], [-1.45, 7.5, 20.51], [-0.01, 5.01, 20.51], [-4.34, 7.51, 20.58], [4.33, 9.18, 23.0], [2.94, 6.65, 22.81], [1.44, 9.23, 22.81], [5.73, 6.65, 22.81], [4.33, 5.84, 19.34], [5.79, 8.34, 19.35], [7.22, 5.85, 19.35], [2.88, 8.34, 19.35], [2.9, 5.01, 20.51], [4.33, 7.5, 20.51], [5.77, 5.01, 20.51], [1.44, 7.51, 20.58], [-1.45, 2.5, 1.28], [2.87, 0.01, 1.29], [1.44, 2.48, 1.29], [0.02, 0.01, 1.29], [1.44, 0.83, 3.64], [2.89, 3.33, 3.66], [4.33, 0.84, 3.66], [-0.01, 3.33, 3.66], [1.44, 4.17, 6.03], [-0.02, 1.67, 6.01], [-1.45, 4.16, 6.02], [2.89, 1.67, 6.01], [-1.46, 2.5, 8.41], [0.01, 4.99, 8.4], [1.42, 2.48, 8.33], [2.87, 5.0, 8.37], [1.42, 0.82, 10.66], [2.73, 3.31, 10.66], [4.32, 0.79, 10.87], [0.02, 3.36, 10.87], [2.89, 0.0, 13.16], [-1.45, 2.51, 13.1], [5.77, 0.0, 13.16], [1.44, 2.51, 13.16], [1.44, 4.17, 14.34], [-0.0, 1.68, 14.32], [-1.45, 4.17, 14.33], [2.9, 1.68, 14.33], [0.0, 3.34, 15.56], [4.33, 0.84, 15.56], [2.89, 3.34, 15.57], [1.45, 0.84, 15.56], [1.44, 2.51, 16.84], [0.0, 0.0, 16.84], [-1.44, 2.51, 16.84], [2.89, 0.01, 16.84], [0.0, 1.67, 18.11], [1.44, 4.18, 18.12], [2.89, 1.67, 18.12], [-1.45, 4.18, 18.12], [-4.34, 7.51, 1.28], [-0.02, 5.02, 1.29], [-1.45, 7.48, 1.29], [-2.87, 5.02, 1.3], [-1.45, 5.84, 3.65], [0.0, 8.34, 3.66], [1.44, 5.84, 3.66], [-2.9, 8.34, 3.66], [-1.45, 9.17, 6.04], [-2.9, 6.67, 6.02], [-4.34, 9.17, 6.02], [-0.0, 6.67, 6.02], [-4.34, 7.51, 8.4], [-2.88, 10.0, 8.39], [-1.45, 7.52, 8.39], [-0.03, 9.99, 8.39], [-1.46, 5.83, 10.67], [-0.05, 8.36, 10.87], [1.42, 5.79, 10.87], [-2.81, 8.36, 10.85], [0.0, 5.0, 13.17], [-4.32, 7.51, 13.11], [2.87, 5.03, 13.19], [-1.45, 7.52, 13.17], [-1.44, 9.18, 14.34], [-2.89, 6.68, 14.34], [-4.33, 9.18, 14.35], [0.0, 6.68, 14.33], [-2.88, 8.35, 15.57], [1.44, 5.84, 15.57], [-0.0, 8.35, 15.56], [-1.44, 5.84, 15.56], [-1.44, 7.51, 16.84], [-2.89, 5.01, 16.84], [-4.33, 7.51, 16.84], [0.0, 5.01, 16.84], [-2.89, 6.68, 18.12], [-1.44, 9.18, 18.12], [-0.0, 6.68, 18.12], [-4.34, 9.18, 18.12], [1.44, 7.51, 1.28], [5.76, 5.01, 1.29], [4.33, 7.48, 1.29], [2.91, 5.02, 1.29], [4.33, 5.84, 3.64], [5.78, 8.34, 3.67], [7.22, 5.84, 3.66], [2.88, 8.34, 3.66], [4.33, 9.17, 6.04], [2.88, 6.68, 6.02], [1.44, 9.17, 6.02], [5.78, 6.67, 6.02], [1.44, 7.5, 8.41], [2.9, 9.99, 8.39], [4.32, 7.52, 8.4], [5.75, 9.99, 8.4], [4.32, 5.82, 10.67], [5.72, 8.36, 10.87], [7.21, 5.79, 10.87], [2.93, 8.37, 10.87], [5.79, 5.01, 13.18], [1.44, 7.51, 13.11], [8.66, 5.0, 13.16], [4.33, 7.52, 13.17], [4.33, 9.18, 14.33], [2.88, 6.7, 14.34], [1.44, 9.17, 14.33], [5.78, 6.69, 14.33], [2.89, 8.35, 15.56], [7.23, 5.84, 15.56], [5.78, 8.35, 15.56], [4.34, 5.85, 15.57], [4.33, 7.51, 16.84], [2.89, 5.01, 16.84], [1.44, 7.51, 16.84], [5.78, 5.01, 16.84], [2.89, 6.68, 18.12], [4.33, 9.18, 18.12], [5.78, 6.68, 18.12], [1.44, 9.18, 18.12], [3.45, 3.74, 12.12]]}, "run_times": ["search for forms and paths on the learned potential PET-MAD (157 atoms): 751 s on 16 vCPUs (Intel Xeon).", "r²SCAN relaxations of forms, paths and saddles in the DFT code, 9 runs (109 to 157 atoms): 216 to 819 s each on 8 vCPUs (AMD EPYC, Intel Xeon).", "search for forms and paths on the learned potential PET-MAD, 6 runs (109 to 157 atoms): 3 to 908 s each on 8 vCPUs (AMD EPYC, Intel Xeon).", "r²SCAN single point, with a search for lower electronic states, in the DFT code, 5 runs (157 atoms): 36 to 52 s each on one H100.", "PBEsol stresses of the perfect crystal, for its lattice, in the DFT code (4 atoms): 5 s on 16 vCPUs (AMD EPYC).", "PBEsol single point, with a search for lower electronic states, in the DFT code, 2 runs (157 atoms): 22 to 31 s each on one H100.", "RPBE stresses of the perfect crystal, for its lattice, in the DFT code (4 atoms): 5 s on 16 vCPUs (AMD EPYC).", "RPBE single point, with a search for lower electronic states, in the DFT code, 2 runs (157 atoms): 21 to 23 s each on one H100.", "r²SCAN single point, with a search for lower electronic states, in the DFT code (156 atoms): 36 s on one H200.", "PBEsol single point, with a search for lower electronic states, in the DFT code (156 atoms): 19 s on one H200.", "RPBE single point, with a search for lower electronic states, in the DFT code (156 atoms): 25 s on one H200.", "r²SCAN single point, with a search for lower electronic states, in the DFT code, 5 runs (108 to 109 atoms): 245 to 808 s each on 8 vCPUs (AMD EPYC, Intel Xeon).", "PBEsol single point, with a search for lower electronic states, in the DFT code, 4 runs (108 to 109 atoms): 77 to 115 s each on 8 vCPUs (AMD EPYC).", "RPBE single point, with a search for lower electronic states, in the DFT code, 4 runs (108 to 109 atoms): 118 to 518 s each on 8 vCPUs (AMD EPYC, Intel Xeon)."]}